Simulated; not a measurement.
{"material": "Immm CsO(011) on I-42d MgSiAs₂(100)", "family": "junctions of semiconductors and insulators", "design": {"substrate": "MgSiAs2", "film": "CsO", "fit": 1}, "method": "One abrupt interface between two stoichiometric slabs in vacuum, at 0 K, with the film strained to the substrate. Indices are on the axes of each space group's standard setting. Each crystal was relaxed beforehand in r²SCAN+rVV10 in VASP. The learned potential PET-MAD ranked its faces and endings, and with D3 chose the arrangement, and but for magnetic metals and some other magnets set the film's thinning and inner displacements and each slab's far face, which DFT holds as they are. r²SCAN+rVV10 in our DFT code (PAW, 480 eV, dipole correction) relaxed up to 6 Å on each side of the interface, and the same atoms of each slab alone, for up to three pairs of endings. The values are those of the pair with the highest work of separation less the cost of its two cuts, which is the potential's less what the bare slabs gain in DFT. Band edges are those of the unstrained bulk crystals in HSE06, plus any spin–orbit shift from r²SCAN in VASP, lined up by the atoms' potentials in each slab's middle, and followed to the interface along any field there.", "check_against_measurements": {"summary": "The valence offsets were compared with published measurements on 103 pairs, whatever face was measured, and the conduction offsets on 40, many of them derived from measured gaps. They were 0.91 and 0.93 eV off (root mean square). Half of the valence offsets were within 0.38 eV, but 19 missed by over 1 eV, and the worst by 3.9 eV. Sorted afterwards, those with a face that is said to be made neutral by a partly filled plane, or with a warning of a field, did no better than predicting no change, and those with a gap of over 6 eV were about 1.2 eV off. The work and the dipole are unchecked. About a fifth of the library was added after this comparison: most of its magnets, ordered alloys and semimetals, every crystal of over 24 atoms, and those with Pr, Nd or a noble gas.", "properties": {"valence offset": {"bar": "missed, with a mean error in a change of 0.92 eV, against a bar of 0.35 and 1.76 for predicting no change", "least_change_taken_as_resolved": "0.95 eV"}, "conduction offset": {"bar": "missed, with a mean error in a change of 0.70 eV, against a bar of 0.35 and 1.42 for predicting no change", "least_change_taken_as_resolved": "0.95 eV"}}}, "warnings": ["Nothing tests how far the two crystals would react in time, or whether this interface could be grown. Other faces, endings or oxygen contents can give very different values."], "caution": "Some of these results are doubtful; see the notes after them.", "substrate": {"formula": "MgSiAs2", "space_group": "I-42d", "lattice_lengths_A": [5.901, 5.901, 10.67], "face": "(100)", "cells_in_the_ending": 1, "outer_planes_before_relaxing": "MgSi, As₃ at 1.4 Å, As at 1.7 Å, Mg₂Si₂ at 3.0 Å (the cut goes through a plane of Mg₂Si₂, and leaves it partly filled, with MgSi)", "on_the_relaxed_bare_face": "each element's outermost atom lies at a depth of 0.0 Å for Mg, 0.3 Å for As and 1.1 Å for Si", "hse06_gap_eV": 1.76, "r2scan_rvv10_gap_without_spin_orbit_coupling_eV": 1.47, "spin_orbit_coupling_included": true, "bare_ionisation_energy_eV": 5.43, "bare_electron_affinity_eV": 3.68}, "film": {"formula": "CsO", "space_group": "Immm", "lattice_lengths_A": [4.281, 6.384, 7.485], "face": "(011)", "cells_in_the_ending": 1, "outer_planes_before_relaxing": "Cs, O at 0.6 Å, O at 1.8 Å, Cs at 2.4 Å", "on_the_relaxed_bare_face": "each element's outermost atom lies at a depth of 0.0 Å for Cs and 0.7 Å for O", "note": "The lattice lengths are the unstrained crystal's, and the bare levels the strained film's.", "hse06_gap_eV": 3.23, "r2scan_rvv10_gap_without_spin_orbit_coupling_eV": 2.08, "spin_orbit_coupling_included": true, "bare_ionisation_energy_eV": 2.46, "bare_electron_affinity_eV": -0.77}, "fit": "6 cells of CsO(011) on 2 of MgSiAs₂(100), with [11-1] along [001], in 125.9 Å² and 224 atoms; the film is strained by +0.9% and −1.2% in the plane and +0.8% along its normal", "values": {"valence_offset_eV": 0.14, "conduction_offset_eV": 1.61, "work_of_separation_J_per_m2": 0.54, "shortest_distance_across_A": 1.94, "interface_dipole_eV": -2.83, "alignment": "between types I and II, as the two valence edges are nearly level"}, "standard_errors": {}, "definitions": {"valence_offset_eV": "The film's valence edge less the substrate's.", "conduction_offset_eV": "The film's conduction edge less the substrate's.", "work_of_separation_J_per_m2": "The energy to part the interface into two relaxed slabs, with the film still strained.", "shortest_distance_across_A": "The shortest distance between an atom of the substrate and one of the film.", "interface_dipole_eV": "How far joining raises the film's levels against the substrate's, from where a common vacuum level puts them."}, "search": ["the learned potential PET-MAD, with D3's dispersion, relaxed 64 placings of 2 pairs of endings, and has a work of separation of 0.63 J/m² for this one", "MgSiAs₂ ends, before relaxing and in one cell of its face, in MgSi, As₃ at 1.4 Å, As at 1.7 Å, Mg₂Si₂ at 3.0 Å (the cut goes through a plane of Mg₂Si₂, and leaves it partly filled, with MgSi)", "CsO ends, before relaxing and in one cell of its face, in Cs, O at 0.6 Å, O at 1.8 Å, Cs at 2.4 Å"], "other_endings": ["in the same DFT with MgSiAs₂ ending in As₂, Mg₂Si₂ at 1.5 Å, As₃ at 2.9 Å (the cut goes through a plane of As₄, and leaves it partly filled, with As₂), which ranks 0.15 J/m² behind: valence offset −0.21 eV, conduction offset +1.26 eV, dipole −3.48 eV and work of separation 0.29 J/m², with a bare ionisation energy of 5.72 eV for MgSiAs₂ and Cs–As nearest across (its joined cell's furthest atom, of Mg, moved 1.64 Å; less sure, for a field in a slab, next to no gap in the joined cell, a rearranged joined cell and a rearranged bare slab)"], "bonding": "shortest distance across 1.94 Å (O–Mg, the film's atom first); contacts within 1.17 times their covalent radii and 0.7 Å of both atoms' shortest: O–Mg 1.6 per nm² at 1.94–2.00 Å, Cs–As 7.9 per nm² at 3.44–4.13 Å, Cs–Si 0.8 per nm² at 3.45 Å, Cs–Mg 1.6 per nm² at 3.99–4.20 Å", "structure": {"cell_A": [[0.0, 10.67, 0.0], [-11.802, 0.0, 0.0], [0.0, 0.0, 57.6]], "symbols": "Mg Si As As As As Mg Mg Si Si As As As As Mg Mg Si Si As As As As Mg Mg Si Si As As As As Mg Mg Si Si As As As As Mg Mg Si Si As As As As Mg Mg Si Si As As As As Mg Mg Si Si As As As As Mg Si Mg Si As As As As Mg Mg Si Si As As As As Mg Mg Si Si As As As As Mg Mg Si Si As As As As Mg Mg Si Si As As As As Mg Mg Si Si As As As As Mg Mg Si Si As As As As Mg Mg Si Si As As As As Mg Si Cs O O Cs Cs O O Cs Cs O O Cs Cs O O Cs Cs O O Cs Cs O O Cs Cs O O Cs Cs O O Cs Cs O O Cs Cs O O Cs Cs O O Cs Cs O O Cs Cs O O Cs Cs O O Cs Cs O O Cs Cs O O Cs Cs O O Cs Cs O O Cs Cs O O Cs Cs O O Cs Cs O O Cs Cs O O Cs Cs O O Cs Cs O O Cs", "substrate_atoms": 128, "positions_from_the_learned_potential_A": [[-5.49, 10.38, 8.87], [-6.63, 6.38, 7.27], [-0.79, 4.64, 8.76], [-4.94, 6.45, 8.98], [-3.84, 1.56, 8.75], [-1.71, 9.03, 9.05], [-2.89, 5.28, 10.3], [-5.72, 2.61, 10.3], [-2.95, 0.05, 10.3], [-6.03, 7.96, 10.49], [-4.45, 9.34, 11.61], [-1.65, 1.35, 11.83], [-1.34, 6.62, 11.94], [-4.41, 4.01, 12.06], [-5.9, 0.0, 13.34], [-2.95, 8.0, 13.34], [-5.9, 5.33, 13.34], [-2.95, 2.67, 13.34], [-1.48, 4.0, 14.6], [-4.64, 6.67, 14.81], [-4.21, 1.33, 14.81], [-1.48, 9.34, 15.03], [-2.95, 5.33, 16.29], [-5.9, 2.67, 16.29], [-2.95, 0.0, 16.29], [-5.9, 8.0, 16.29], [-4.43, 9.34, 17.55], [-1.69, 1.33, 17.76], [-1.26, 6.67, 17.76], [-4.43, 4.0, 17.98], [-5.9, 0.0, 19.24], [-2.95, 8.0, 19.24], [-5.9, 5.33, 19.24], [-2.95, 2.67, 19.24], [-1.48, 4.0, 20.5], [-4.64, 6.67, 20.71], [-4.21, 1.33, 20.71], [-1.48, 9.34, 20.93], [-2.95, 5.33, 22.19], [-5.9, 2.67, 22.19], [-2.95, 0.0, 22.19], [-5.9, 8.0, 22.19], [-4.43, 9.34, 23.45], [-1.69, 1.33, 23.66], [-1.26, 6.67, 23.66], [-4.43, 4.0, 23.88], [-5.9, 0.0, 25.14], [-2.95, 8.0, 25.14], [-5.9, 5.33, 25.14], [-2.95, 2.67, 25.14], [-1.4, 3.9, 26.34], [-4.68, 6.73, 26.59], [-4.18, 1.3, 26.62], [-1.44, 9.32, 26.85], [-2.98, 5.2, 27.82], [-5.83, 2.61, 28.13], [-2.95, 10.62, 28.13], [-6.01, 8.13, 28.03], [-4.6, 9.45, 29.39], [-1.66, 1.21, 29.72], [-1.58, 6.53, 29.57], [-4.47, 4.09, 29.84], [-4.28, 6.79, 29.83], [-2.33, 3.38, 30.09], [-11.39, 10.38, 8.87], [-0.72, 6.38, 7.27], [-6.69, 4.64, 8.76], [-10.84, 6.45, 8.98], [-9.75, 1.56, 8.75], [-7.61, 9.03, 9.05], [-8.8, 5.28, 10.3], [-11.62, 2.61, 10.3], [-8.85, 0.05, 10.3], [-0.13, 7.96, 10.49], [-10.35, 9.34, 11.61], [-7.55, 1.35, 11.83], [-7.24, 6.62, 11.94], [-10.31, 4.01, 12.06], [0.0, 0.0, 13.34], [-8.85, 8.0, 13.34], [0.0, 5.33, 13.34], [-8.85, 2.67, 13.34], [-7.38, 4.0, 14.6], [-10.54, 6.67, 14.81], [-10.11, 1.33, 14.81], [-7.38, 9.34, 15.03], [-8.85, 5.33, 16.29], [0.0, 2.67, 16.29], [-8.85, 0.0, 16.29], [0.0, 8.0, 16.29], [-10.33, 9.34, 17.55], [-7.59, 1.33, 17.76], [-7.16, 6.67, 17.76], [-10.33, 4.0, 17.98], [0.0, 0.0, 19.24], [-8.85, 8.0, 19.24], [0.0, 5.33, 19.24], [-8.85, 2.67, 19.24], [-7.38, 4.0, 20.5], [-10.54, 6.67, 20.71], [-10.11, 1.33, 20.71], [-7.38, 9.34, 20.93], [-8.85, 5.33, 22.19], [0.0, 2.67, 22.19], [-8.85, 0.0, 22.19], [0.0, 8.0, 22.19], [-10.33, 9.34, 23.45], [-7.59, 1.33, 23.66], [-7.16, 6.67, 23.66], [-10.33, 4.0, 23.88], [0.0, 0.0, 25.14], [-8.85, 8.0, 25.14], [0.0, 5.33, 25.14], [-8.85, 2.67, 25.14], [-7.37, 3.99, 26.44], [-10.61, 6.71, 26.65], [-10.03, 1.37, 26.82], [-7.42, 9.33, 26.66], [-8.77, 5.52, 28.1], [-0.12, 2.75, 28.26], [-8.87, 10.35, 28.13], [-0.16, 7.9, 28.24], [-10.46, 9.32, 29.53], [-7.55, 1.04, 29.53], [-6.98, 6.74, 29.58], [-10.29, 4.15, 29.81], [-8.48, 8.22, 31.02], [-9.17, 2.5, 28.9], [-6.97, 5.48, 50.33], [-5.76, 8.24, 49.61], [-9.27, 5.61, 48.5], [-8.08, 8.33, 47.85], [-9.21, 5.72, 45.37], [-8.01, 8.44, 44.72], [-7.61, 9.34, 43.58], [-6.41, 6.72, 42.93], [-7.55, 4.13, 40.47], [-6.35, 6.85, 39.82], [-5.95, 7.75, 38.69], [-8.68, 6.91, 38.04], [-6.02, 7.96, 35.02], [-8.69, 7.51, 32.88], [-7.88, 8.78, 32.79], [-6.87, 4.93, 32.59], [-10.9, 7.26, 50.33], [-9.7, 10.02, 49.61], [-1.41, 7.39, 48.5], [-0.21, 10.11, 47.85], [-1.34, 7.5, 45.37], [-0.14, 10.22, 44.72], [-11.54, 0.45, 43.58], [-10.34, 8.5, 42.93], [-11.49, 5.91, 40.47], [-10.29, 8.63, 39.82], [-9.88, 9.53, 38.69], [-0.81, 8.69, 38.04], [-9.65, 9.51, 35.0], [-0.66, 8.66, 34.86], [-0.27, 9.59, 33.77], [-11.54, 6.82, 32.59], [-6.97, 0.15, 50.33], [-5.76, 2.9, 49.61], [-9.27, 0.27, 48.5], [-8.08, 2.99, 47.85], [-9.21, 0.38, 45.37], [-8.01, 3.1, 44.72], [-7.61, 4.0, 43.58], [-6.41, 1.38, 42.93], [-7.55, 9.46, 40.47], [-6.35, 1.51, 39.82], [-5.95, 2.41, 38.69], [-8.68, 1.57, 38.04], [-5.93, 2.51, 35.66], [-8.62, 1.67, 34.88], [-8.19, 2.66, 33.86], [-6.52, 0.52, 32.76], [-3.04, 9.04, 50.33], [-1.83, 1.13, 49.61], [-5.34, 9.16, 48.5], [-4.14, 1.21, 47.85], [-5.28, 9.28, 45.37], [-4.08, 1.33, 44.72], [-3.67, 2.23, 43.58], [-2.47, 10.28, 42.93], [-3.62, 7.69, 40.47], [-2.42, 10.4, 39.82], [-2.02, 0.64, 38.69], [-4.75, 10.46, 38.04], [-1.69, 0.64, 35.6], [-4.58, 10.53, 35.01], [-4.05, 0.94, 34.15], [-2.92, 9.25, 32.77], [-10.9, 1.92, 50.33], [-9.7, 4.68, 49.61], [-1.41, 2.05, 48.5], [-0.21, 4.77, 47.85], [-1.34, 2.16, 45.37], [-0.14, 4.88, 44.72], [-11.54, 5.78, 43.58], [-10.34, 3.16, 42.93], [-11.49, 0.57, 40.47], [-10.29, 3.29, 39.82], [-9.88, 4.19, 38.69], [-0.81, 3.35, 38.04], [-9.81, 4.27, 35.45], [-0.7, 3.47, 35.11], [-0.36, 4.37, 33.98], [-10.88, 1.83, 32.68], [-3.04, 3.7, 50.33], [-1.83, 6.46, 49.61], [-5.34, 3.83, 48.5], [-4.14, 6.55, 47.85], [-5.28, 3.94, 45.37], [-4.08, 6.66, 44.72], [-3.67, 7.56, 43.58], [-2.47, 4.94, 42.93], [-3.62, 2.35, 40.47], [-2.42, 5.07, 39.82], [-2.02, 5.97, 38.69], [-4.75, 5.13, 38.04], [-2.06, 6.17, 35.53], [-4.91, 5.31, 34.99], [-4.39, 6.1, 33.83], [-3.08, 3.52, 33.35]], "relaxed_positions_A": [[-5.49, 10.38, 8.87], [-6.63, 6.38, 7.27], [-0.79, 4.64, 8.76], [-4.94, 6.45, 8.98], [-3.84, 1.56, 8.75], [-1.71, 9.03, 9.05], [-2.89, 5.28, 10.3], [-5.72, 2.61, 10.3], [-2.95, 0.05, 10.3], [-6.03, 7.96, 10.49], [-4.45, 9.34, 11.61], [-1.65, 1.35, 11.83], [-1.34, 6.62, 11.94], [-4.41, 4.01, 12.06], [-5.9, 0.0, 13.34], [-2.95, 8.0, 13.34], [-5.9, 5.33, 13.34], [-2.95, 2.67, 13.34], [-1.48, 4.0, 14.6], [-4.64, 6.67, 14.81], [-4.21, 1.33, 14.81], [-1.48, 9.34, 15.03], [-2.95, 5.33, 16.29], [-5.9, 2.67, 16.29], [-2.95, 0.0, 16.29], [-5.9, 8.0, 16.29], [-4.43, 9.34, 17.55], [-1.69, 1.33, 17.76], [-1.26, 6.67, 17.76], [-4.43, 4.0, 17.98], [-5.9, 0.0, 19.24], [-2.95, 8.0, 19.24], [-5.9, 5.33, 19.24], [-2.95, 2.67, 19.24], [-1.48, 4.0, 20.5], [-4.64, 6.67, 20.71], [-4.21, 1.33, 20.71], [-1.48, 9.34, 20.93], [-2.95, 5.33, 22.19], [-5.9, 2.67, 22.19], [-2.95, 0.0, 22.19], [-5.9, 8.0, 22.19], [-4.43, 9.34, 23.45], [-1.69, 1.33, 23.66], [-1.26, 6.67, 23.66], [-4.43, 4.0, 23.88], [-5.9, 0.0, 25.14], [-2.95, 8.0, 25.14], [-5.9, 5.33, 25.14], [-2.95, 2.67, 25.14], [-1.42, 3.93, 26.33], [-4.7, 6.76, 26.57], [-4.18, 1.3, 26.62], [-1.44, 9.32, 26.85], [-2.98, 5.29, 27.81], [-5.88, 2.54, 28.13], [-2.94, 10.61, 28.13], [-6.01, 8.12, 28.04], [-4.6, 9.46, 29.39], [-1.59, 1.19, 29.69], [-1.55, 6.5, 29.59], [-4.52, 4.11, 29.77], [-4.28, 6.8, 29.95], [-2.43, 3.32, 29.88], [-11.39, 10.38, 8.87], [-0.72, 6.38, 7.27], [-6.69, 4.64, 8.76], [-10.84, 6.45, 8.98], [-9.75, 1.56, 8.75], [-7.61, 9.03, 9.05], [-8.8, 5.28, 10.3], [-11.62, 2.61, 10.3], [-8.85, 0.05, 10.3], [-0.13, 7.96, 10.49], [-10.35, 9.34, 11.61], [-7.55, 1.35, 11.83], [-7.24, 6.62, 11.94], [-10.31, 4.01, 12.06], [0.0, 0.0, 13.34], [-8.85, 8.0, 13.34], [0.0, 5.33, 13.34], [-8.85, 2.67, 13.34], [-7.38, 4.0, 14.6], [-10.54, 6.67, 14.81], [-10.11, 1.33, 14.81], [-7.38, 9.34, 15.03], [-8.85, 5.33, 16.29], [0.0, 2.67, 16.29], [-8.85, 0.0, 16.29], [0.0, 8.0, 16.29], [-10.33, 9.34, 17.55], [-7.59, 1.33, 17.76], [-7.16, 6.67, 17.76], [-10.33, 4.0, 17.98], [0.0, 0.0, 19.24], [-8.85, 8.0, 19.24], [0.0, 5.33, 19.24], [-8.85, 2.67, 19.24], [-7.38, 4.0, 20.5], [-10.54, 6.67, 20.71], [-10.11, 1.33, 20.71], [-7.38, 9.34, 20.93], [-8.85, 5.33, 22.19], [0.0, 2.67, 22.19], [-8.85, 0.0, 22.19], [0.0, 8.0, 22.19], [-10.33, 9.34, 23.45], [-7.59, 1.33, 23.66], [-7.16, 6.67, 23.66], [-10.33, 4.0, 23.88], [0.0, 0.0, 25.14], [-8.85, 8.0, 25.14], [0.0, 5.33, 25.14], [-8.85, 2.67, 25.14], [-7.36, 3.99, 26.44], [-10.6, 6.69, 26.66], [-10.05, 1.39, 26.82], [-7.42, 9.34, 26.67], [-8.75, 5.52, 28.13], [-0.11, 2.83, 28.26], [-8.88, 10.38, 28.12], [-0.13, 7.89, 28.23], [-10.46, 9.32, 29.52], [-7.61, 1.04, 29.6], [-6.97, 6.76, 29.62], [-10.3, 4.18, 29.88], [-8.47, 8.25, 31.07], [-9.2, 2.52, 28.97], [-6.93, 5.49, 50.27], [-5.72, 8.25, 49.55], [-9.23, 5.62, 48.44], [-8.04, 8.34, 47.79], [-9.17, 5.73, 45.31], [-7.97, 8.45, 44.66], [-7.56, 9.35, 43.52], [-6.36, 6.73, 42.88], [-7.51, 4.14, 40.41], [-6.31, 6.86, 39.77], [-5.91, 7.76, 38.63], [-8.64, 6.92, 37.98], [-5.98, 7.96, 35.03], [-8.68, 7.52, 32.92], [-7.88, 8.81, 32.84], [-6.89, 4.9, 32.64], [-10.86, 7.27, 50.27], [-9.65, 10.03, 49.55], [-1.36, 7.4, 48.44], [-0.17, 10.12, 47.79], [-1.3, 7.51, 45.31], [-0.1, 10.23, 44.66], [-11.5, 0.46, 43.52], [-10.3, 8.51, 42.88], [-11.45, 5.92, 40.41], [-10.25, 8.64, 39.77], [-9.84, 9.54, 38.63], [-0.77, 8.7, 37.98], [-9.63, 9.53, 35.07], [-0.67, 8.67, 34.81], [-0.24, 9.63, 33.77], [-11.5, 6.83, 32.64], [-6.93, 0.16, 50.27], [-5.72, 2.92, 49.55], [-9.23, 0.29, 48.44], [-8.04, 3.01, 47.79], [-9.17, 0.4, 45.31], [-7.97, 3.12, 44.66], [-7.56, 4.02, 43.52], [-6.36, 1.4, 42.88], [-7.51, 9.48, 40.41], [-6.31, 1.53, 39.77], [-5.91, 2.43, 38.63], [-8.64, 1.59, 37.98], [-5.88, 2.55, 35.65], [-8.59, 1.66, 34.86], [-8.15, 2.68, 33.88], [-6.49, 0.5, 32.81], [-3.0, 9.05, 50.27], [-1.79, 1.14, 49.55], [-5.3, 9.18, 48.44], [-4.1, 1.23, 47.79], [-5.23, 9.29, 45.31], [-4.03, 1.34, 44.66], [-3.63, 2.24, 43.52], [-2.43, 10.29, 42.88], [-3.58, 7.7, 40.41], [-2.38, 10.42, 39.77], [-1.97, 0.65, 38.63], [-4.71, 10.48, 37.98], [-1.66, 0.67, 35.6], [-4.54, 10.54, 34.96], [-4.01, 0.98, 34.14], [-2.89, 9.23, 32.81], [-10.86, 1.94, 50.27], [-9.65, 4.7, 49.55], [-1.36, 2.06, 48.44], [-0.17, 4.78, 47.79], [-1.3, 2.18, 45.31], [-0.1, 4.9, 44.66], [-11.5, 5.8, 43.52], [-10.3, 3.18, 42.88], [-11.45, 0.59, 40.41], [-10.25, 3.3, 39.77], [-9.84, 4.21, 38.63], [-0.77, 3.36, 37.98], [-9.79, 4.28, 35.45], [-0.67, 3.44, 35.01], [-0.34, 4.38, 33.95], [-10.82, 1.76, 32.75], [-3.0, 3.72, 50.27], [-1.79, 6.47, 49.55], [-5.3, 3.84, 48.44], [-4.1, 6.56, 47.79], [-5.23, 3.96, 45.31], [-4.03, 6.67, 44.66], [-3.63, 7.57, 43.52], [-2.43, 4.95, 42.88], [-3.58, 2.36, 40.41], [-2.38, 5.08, 39.77], [-1.97, 5.98, 38.63], [-4.71, 5.14, 37.98], [-2.04, 6.17, 35.52], [-4.82, 5.29, 34.85], [-4.33, 6.15, 33.75], [-3.04, 3.5, 33.28]], "largest_force_eV_per_A": 0.059}, "notes_on_the_results": {"known_limit": "Our DFT code often warns that a k-mesh, which is shifted off Γ, lacks the crystal's symmetry. For 107 bulk crystals with that warning, the HSE06 gaps were within 0.1 eV of VASP's. Its effect on the slabs is untested. ", "warnings": ["MgSiAs₂'s bare levels, and so the dipole, are those of its partly filled plane, and may be far from a real surface's. So may the line-up, where the crystals hardly bond.", "The joined cell has next to no gap in r²SCAN, so the offsets depend on how the states there are filled.", "The joined cell has rearranged, moving an atom of Si in MgSiAs₂ by 2.1 Å and an atom of O in CsO by 2.0 Å, and another search could end elsewhere.", "Alone, the slab of MgSiAs₂ has rearranged, moving an atom of Si by 2.0 Å. Its bare levels are that slab's, and the work is measured against it."]}, "run_times": ["structure search with the learned potential PET-MAD and D3 (224 atoms): 808 s on 16 vCPUs (AMD EPYC).", "r²SCAN+rVV10 potentials and edges of a bulk crystal in our DFT code, 2 runs (4 to 8 atoms): 12 to 14 s each on 16 vCPUs (AMD EPYC, Intel Xeon).", "HSE06 band edges of a bulk crystal in our DFT code, 2 runs (4 to 8 atoms): 8 to 16 s each on 16 vCPUs (AMD EPYC).", "r²SCAN+rVV10 relaxation of a slab in our DFT code, 5 runs (96 to 224 atoms): 134 to 3,421 s each on 16 vCPUs (AMD EPYC, Intel Xeon).", "r²SCAN+rVV10 single point of a slab in our DFT code, 5 runs (96 to 224 atoms): 40 to 929 s each on 16 vCPUs (AMD EPYC, Intel Xeon)."]}